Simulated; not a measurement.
{"series": "Slip in B2 CuPd", "what_changes": "the fault or slip", "about": "These values are gathered from the members' own records, and the series may have further members that aren't given here. A pair of members is compared in the methods that have both. The methods disagree on it if two put it in opposite orders, each by more than any stated margin, and it's otherwise too close to tell if one is within that margin. Signs are counted likewise. A percentage is null where the mean size is within the margin. Agreement between methods doesn't show that they're right.", "quantities": [{"quantity": "the highest energy on the straight path, in mJ/m²", "methods_and_checks": ["r²SCAN relaxed a member in our DFT code, with plane waves and PAW, and any other functional is a single point on that structure, scaled to its own volume but for HSE06 and TASK. The energy of slip hasn't been checked against measurements."], "members": [{"member": "slip by 1/2[1 -1 1] on (1 1 0)", "r2SCAN": 454.0, "PBEsol": 484.0, "RPBE": 388.0, "LDA": 503.0}, {"member": "slip by 1/2[1 1 -1] on (1 1 2)", "r2SCAN": 495.0, "PBEsol": 534.0, "RPBE": 424.0, "LDA": 557.0}, {"member": "slip by [0 0 1] on (1 0 0)", "r2SCAN": 1229.0, "PBEsol": 1385.0, "RPBE": 1064.0, "LDA": 1454.0, "r2SCAN in VASP": 1221.0}, {"member": "slip by [0 0 1] on (1 1 0)", "note": "The free path has a cusp or a jump between two of its points, so its true top may lie between them.", "r2SCAN": 953.0, "PBEsol": 1067.0, "RPBE": 833.0, "LDA": 1116.0}], "agreement": {"margin": 5.0, "all methods": {"on_each_member's_sign": {"agree": 4, "disagree": 0}, "on_each_pair's_order": {"agree": 6, "disagree": 0}}, "PBEsol against r2SCAN": {"on_each_member's_sign": {"agree": 4, "disagree": 0}, "on_each_pair's_order": {"agree": 6, "disagree": 0}, "mean_difference": 84.8, "mean_absolute_difference_as_percent_of_the_mean_size": 10.8, "mean_absolute_difference_in_changes_between_members_as_percent_of_their_mean_size": 16.3}, "RPBE against r2SCAN": {"on_each_member's_sign": {"agree": 4, "disagree": 0}, "on_each_pair's_order": {"agree": 6, "disagree": 0}, "mean_difference": -106.0, "mean_absolute_difference_as_percent_of_the_mean_size": 13.5, "mean_absolute_difference_in_changes_between_members_as_percent_of_their_mean_size": 12.4}, "LDA against r2SCAN": {"on_each_member's_sign": {"agree": 4, "disagree": 0}, "on_each_pair's_order": {"agree": 6, "disagree": 0}, "mean_difference": 125.0, "mean_absolute_difference_as_percent_of_the_mean_size": 15.9, "mean_absolute_difference_in_changes_between_members_as_percent_of_their_mean_size": 22.6}}}, {"quantity": "the highest energy on the path that relaxes sideways, in mJ/m²", "methods_and_checks": ["r²SCAN relaxed a member in our DFT code, with plane waves and PAW, and any other functional is a single point on that structure, scaled to its own volume but for HSE06 and TASK. The energy of slip hasn't been checked against measurements."], "members": [{"member": "slip by 1/2[1 -1 1] on (1 1 0)", "r2SCAN": 443.0, "PBEsol": 474.0, "RPBE": 379.0, "LDA": 493.0}, {"member": "slip by [0 0 1] on (1 1 0)", "note": "The free path has a cusp or a jump between two of its points, so its true top may lie between them.", "r2SCAN": 438.0, "PBEsol": 470.0, "RPBE": 375.0, "LDA": 488.0}], "agreement": {"margin": 5.0, "all methods": {"on_each_member's_sign": {"agree": 2, "disagree": 0}, "on_each_pair's_order": {"agree": 0, "disagree": 0, "too_close_to_tell": 1}}, "PBEsol against r2SCAN": {"on_each_member's_sign": {"agree": 2, "disagree": 0}, "on_each_pair's_order": {"agree": 0, "disagree": 0, "too_close_to_tell": 1}, "mean_difference": 31.5, "mean_absolute_difference_as_percent_of_the_mean_size": 7.2, "mean_absolute_difference_in_changes_between_members_as_percent_of_their_mean_size": null}, "RPBE against r2SCAN": {"on_each_member's_sign": {"agree": 2, "disagree": 0}, "on_each_pair's_order": {"agree": 0, "disagree": 0, "too_close_to_tell": 1}, "mean_difference": -63.5, "mean_absolute_difference_as_percent_of_the_mean_size": 14.4, "mean_absolute_difference_in_changes_between_members_as_percent_of_their_mean_size": null}, "LDA against r2SCAN": {"on_each_member's_sign": {"agree": 2, "disagree": 0}, "on_each_pair's_order": {"agree": 0, "disagree": 0, "too_close_to_tell": 1}, "mean_difference": 50.0, "mean_absolute_difference_as_percent_of_the_mean_size": 11.4, "mean_absolute_difference_in_changes_between_members_as_percent_of_their_mean_size": null}}}]}